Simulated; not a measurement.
{"formula": "Sc5Ga2As", "space_group": "Amm2", "property": "magnetic ground state among collinear orders", "method": {"name": "r²SCAN", "program": "dft", "known_error": "On metals with no moment on V to Ni or in an f shell in our tests, it told rightly whether a magnet has a net moment or is an antiferromagnet in 4 of 7, gave moments to 7 of 18 that have no magnetic order, and made weak magnets' moments several times too large. Its competing phases and elements may have used any of our builds. Put on one zero, their energies agreed within 0.13 meV per atom in nine of ten, but about one magnetic run in fifty ended in another state."}, "values": {"magnetic_order": "none", "kind_of_order_is_decided_in_this_method": true, "net_moment_μB_per_formula_unit": 0.0}, "structure": {"cell": {"a": 5.962, "b": 13.795, "c": 7.948}, "sites": [["Sc", "2a", 0, 0, 0], ["Sc", "2b", 0.5, 0, 0.4799], ["Sc", "4d", 0, 0.1197, 0.3596], ["Sc", "4e", 0.5, 0.1187, 0.116], ["Sc", "8f", 0.2454, 0.167, 0.7397], ["Ga", "2a", 0, 0, 0.6381], ["Ga", "2b", 0.5, 0, 0.8382], ["Ga", "4d", 0, 0.1977, 0.0429], ["As", "4e", 0.5, 0.196, 0.435]], "relaxed_in": "r²SCAN", "starting_structure": "a guess, made by putting other elements into another crystal's structure, and relaxing or resizing it with learned potentials"}, "ground_state": {"method": "r²SCAN", "program": "dft", "energy_above_hull_meV_per_atom": 0}, "notes_on_the_results": {"notes": ["No lower state came from starting with parallel or opposed spins."]}}